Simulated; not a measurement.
{"series": "Pt clusters on hydroxylated α-Al₂O₃(0001), with 15.3 bridging OH per nm²", "what_changes": "the number of atoms", "about": "These values are gathered from the members' own records, and the series may have further members that aren't given here. A pair of members is compared in the methods that have both. The methods disagree on it if two put it in opposite orders, each by more than any stated margin, and it's otherwise too close to tell if one is within that margin. Signs are counted likewise. A percentage is null where the mean size is within the margin. Agreement between methods doesn't show that they're right.", "quantities": [{"quantity": "heaped less flat, for the whole cluster (positive if flat is lower), in eV", "methods_and_checks": ["Slab DFT in our DFT code, on the lowest flat and heaped clusters that a search with learned potentials and DFT found. Each semilocal method relaxed those, and any hybrid's or VASP's values are single points. A positive binding is a gain. One that breaks or much stretches a bond of the slab counts as reacted, and is used only where no other was found, or where most clusters react. A cluster is heaped if an atom sits on top of others, or stands over 1.2 Å above one and clearly further from the slab, so an upright one counts. Any other is called flat, and can be tilted, puckered or even three-dimensional. Either may be a saddle. This method missed our own marks against measurements. In r²SCAN+rVV10, dimers' binding on metals had a median error of 47% (0.09 eV; always guessing the measured median gives 34%), too strong in 6 of 14, with the right sign in 10 of 11 changes over 0.1 eV. Lone atoms' binding, nearly all on metals, had a median error of 26% (0.53 eV; always guessing the measured median gives 15%), too strong in 21 of 26, with the right sign in 48 of 62 changes over 0.1 eV. Whether the flat cluster of six is the lower gave the observed wetting in 50 of 59 pairs, and wrongly said 'wets' in 9 and 'does not wet' in 0, while guessing that metals alone are wetted gets 50. No nitride, silica or passivated face was among these. The search can miss a form's lowest cluster, and the slab, its mesh or a sheet's cell can be too small. A search of twice the effort from another seed, on 25 random pairs whose surface mostly stays intact, ended over 0.1 eV lower for 8 of 129 structures and as much higher for 1 (by at most 1.2 eV, or 11% of that one's binding against free atoms). It found 6 forms that the first hadn't, and missed 3. With a denser mesh (and a metal one layer thicker) or a wider sheet, the binding per atom of 12 clusters of four against free atoms moved by at most 0.09 eV (2%). Heaped less flat moved by at most 0.11 eV (10% of its mean size), but for one case whose new search missed the lowest heap, by 2.0 eV."], "members": [{"member": "2 atoms", "note": "Its own record lists doubts.", "r²SCAN+rVV10": -0.78, "PBEsol": -0.75, "rev-vdW-DF2": -0.89, "HSE06+D3(BJ)": -0.55}, {"member": "4 atoms", "note": "Its flat form's atoms differ in height by 1.1 Å, so that form isn't a level layer. Its own record lists doubts.", "r²SCAN+rVV10": -1.48, "PBEsol": -1.5, "rev-vdW-DF2": -1.21, "HSE06+D3(BJ)": -1.86}], "agreement": {"margin": 0.05, "all methods": {"on_each_member's_sign": {"agree": 2, "disagree": 0}, "on_each_pair's_order": {"agree": 1, "disagree": 0}}, "PBEsol against r²SCAN+rVV10": {"on_each_member's_sign": {"agree": 2, "disagree": 0}, "on_each_pair's_order": {"agree": 1, "disagree": 0}, "mean_difference": 0.005, "mean_absolute_difference_as_percent_of_the_mean_size": 2.2, "mean_absolute_difference_in_changes_between_members_as_percent_of_their_mean_size": 7.1}, "rev-vdW-DF2 against r²SCAN+rVV10": {"on_each_member's_sign": {"agree": 2, "disagree": 0}, "on_each_pair's_order": {"agree": 1, "disagree": 0}, "mean_difference": 0.08, "mean_absolute_difference_as_percent_of_the_mean_size": 16.8, "mean_absolute_difference_in_changes_between_members_as_percent_of_their_mean_size": 54.3}, "HSE06+D3(BJ) against r²SCAN+rVV10": {"on_each_member's_sign": {"agree": 2, "disagree": 0}, "on_each_pair's_order": {"agree": 1, "disagree": 0}, "mean_difference": -0.075, "mean_absolute_difference_as_percent_of_the_mean_size": 27.0, "mean_absolute_difference_in_changes_between_members_as_percent_of_their_mean_size": 87.1}}}, {"quantity": "binding of the last atom, against a lone adatom, in eV", "methods_and_checks": ["Slab DFT in our DFT code, on the lowest flat and heaped clusters that a search with learned potentials and DFT found. Each semilocal method relaxed those, and any hybrid's or VASP's values are single points. A positive binding is a gain. One that breaks or much stretches a bond of the slab counts as reacted, and is used only where no other was found, or where most clusters react. A cluster is heaped if an atom sits on top of others, or stands over 1.2 Å above one and clearly further from the slab, so an upright one counts. Any other is called flat, and can be tilted, puckered or even three-dimensional. Either may be a saddle. This method missed our own marks against measurements. In r²SCAN+rVV10, dimers' binding on metals had a median error of 47% (0.09 eV; always guessing the measured median gives 34%), too strong in 6 of 14, with the right sign in 10 of 11 changes over 0.1 eV. Lone atoms' binding, nearly all on metals, had a median error of 26% (0.53 eV; always guessing the measured median gives 15%), too strong in 21 of 26, with the right sign in 48 of 62 changes over 0.1 eV. Whether the flat cluster of six is the lower gave the observed wetting in 50 of 59 pairs, and wrongly said 'wets' in 9 and 'does not wet' in 0, while guessing that metals alone are wetted gets 50. No nitride, silica or passivated face was among these. The search can miss a form's lowest cluster, and the slab, its mesh or a sheet's cell can be too small. A search of twice the effort from another seed, on 25 random pairs whose surface mostly stays intact, ended over 0.1 eV lower for 8 of 129 structures and as much higher for 1 (by at most 1.2 eV, or 11% of that one's binding against free atoms). It found 6 forms that the first hadn't, and missed 3. With a denser mesh (and a metal one layer thicker) or a wider sheet, the binding per atom of 12 clusters of four against free atoms moved by at most 0.09 eV (2%). Heaped less flat moved by at most 0.11 eV (10% of its mean size), but for one case whose new search missed the lowest heap, by 2.0 eV."], "members": [{"member": "2 atoms", "note": "Its own record lists doubts.", "r²SCAN+rVV10": 1.81, "PBEsol": 1.7, "rev-vdW-DF2": 1.63, "HSE06+D3(BJ)": 1.35}, {"member": "3 atoms", "note": "Its own record lists doubts.", "r²SCAN+rVV10": 2.24, "PBEsol": 2.38, "rev-vdW-DF2": 2.09}, {"member": "4 atoms", "note": "Its flat form's atoms differ in height by 1.1 Å, so that form isn't a level layer. Its own record lists doubts.", "r²SCAN+rVV10": 2.22, "PBEsol": 2.39, "rev-vdW-DF2": 2.06}, {"member": "5 atoms", "note": "Its own record lists doubts.", "r²SCAN+rVV10": 2.48, "PBEsol": 2.63, "rev-vdW-DF2": 2.57}, {"member": "6 atoms", "note": "Its own record lists doubts.", "r²SCAN+rVV10": 2.88, "PBEsol": 2.95, "rev-vdW-DF2": 2.69}], "agreement": {"margin": 0.05, "all methods": {"on_each_member's_sign": {"agree": 5, "disagree": 0}, "on_each_pair's_order": {"agree": 9, "disagree": 0, "too_close_to_tell": 1}}, "PBEsol against r²SCAN+rVV10": {"on_each_member's_sign": {"agree": 5, "disagree": 0}, "on_each_pair's_order": {"agree": 9, "disagree": 0, "too_close_to_tell": 1}, "mean_difference": 0.084, "mean_absolute_difference_as_percent_of_the_mean_size": 5.5, "mean_absolute_difference_in_changes_between_members_as_percent_of_their_mean_size": 26.7}, "rev-vdW-DF2 against r²SCAN+rVV10": {"on_each_member's_sign": {"agree": 5, "disagree": 0}, "on_each_pair's_order": {"agree": 9, "disagree": 0, "too_close_to_tell": 1}, "mean_difference": -0.118, "mean_absolute_difference_as_percent_of_the_mean_size": 6.6, "mean_absolute_difference_in_changes_between_members_as_percent_of_their_mean_size": 24.6}}}, {"quantity": "energy per atom over the bulk metal, in eV", "methods_and_checks": ["Slab DFT in our DFT code, on the lowest flat and heaped clusters that a search with learned potentials and DFT found. Each semilocal method relaxed those, and any hybrid's or VASP's values are single points. A positive binding is a gain. One that breaks or much stretches a bond of the slab counts as reacted, and is used only where no other was found, or where most clusters react. A cluster is heaped if an atom sits on top of others, or stands over 1.2 Å above one and clearly further from the slab, so an upright one counts. Any other is called flat, and can be tilted, puckered or even three-dimensional. Either may be a saddle. This method missed our own marks against measurements. In r²SCAN+rVV10, dimers' binding on metals had a median error of 47% (0.09 eV; always guessing the measured median gives 34%), too strong in 6 of 14, with the right sign in 10 of 11 changes over 0.1 eV. Lone atoms' binding, nearly all on metals, had a median error of 26% (0.53 eV; always guessing the measured median gives 15%), too strong in 21 of 26, with the right sign in 48 of 62 changes over 0.1 eV. Whether the flat cluster of six is the lower gave the observed wetting in 50 of 59 pairs, and wrongly said 'wets' in 9 and 'does not wet' in 0, while guessing that metals alone are wetted gets 50. No nitride, silica or passivated face was among these. The search can miss a form's lowest cluster, and the slab, its mesh or a sheet's cell can be too small. A search of twice the effort from another seed, on 25 random pairs whose surface mostly stays intact, ended over 0.1 eV lower for 8 of 129 structures and as much higher for 1 (by at most 1.2 eV, or 11% of that one's binding against free atoms). It found 6 forms that the first hadn't, and missed 3. With a denser mesh (and a metal one layer thicker) or a wider sheet, the binding per atom of 12 clusters of four against free atoms moved by at most 0.09 eV (2%). Heaped less flat moved by at most 0.11 eV (10% of its mean size), but for one case whose new search missed the lowest heap, by 2.0 eV."], "members": [{"member": "2 atoms", "note": "Its own record lists doubts.", "r²SCAN+rVV10": 3.22, "PBEsol": 3.36, "rev-vdW-DF2": 3.05}, {"member": "3 atoms", "note": "Its own record lists doubts.", "r²SCAN+rVV10": 2.77, "PBEsol": 2.85, "rev-vdW-DF2": 2.63}, {"member": "4 atoms", "note": "Its flat form's atoms differ in height by 1.1 Å, so that form isn't a level layer. Its own record lists doubts.", "r²SCAN+rVV10": 2.56, "PBEsol": 2.59, "rev-vdW-DF2": 2.42}, {"member": "5 atoms", "note": "Its own record lists doubts.", "r²SCAN+rVV10": 2.37, "PBEsol": 2.39, "rev-vdW-DF2": 2.2}, {"member": "6 atoms", "note": "Its own record lists doubts.", "r²SCAN+rVV10": 2.19, "PBEsol": 2.2, "rev-vdW-DF2": 2.03}], "agreement": {"margin": 0.04, "all methods": {"on_each_member's_sign": {"agree": 5, "disagree": 0}, "on_each_pair's_order": {"agree": 10, "disagree": 0}}, "PBEsol against r²SCAN+rVV10": {"on_each_member's_sign": {"agree": 5, "disagree": 0}, "on_each_pair's_order": {"agree": 10, "disagree": 0}, "mean_difference": 0.056, "mean_absolute_difference_as_percent_of_the_mean_size": 2.1, "mean_absolute_difference_in_changes_between_members_as_percent_of_their_mean_size": 13.0}, "rev-vdW-DF2 against r²SCAN+rVV10": {"on_each_member's_sign": {"agree": 5, "disagree": 0}, "on_each_pair's_order": {"agree": 10, "disagree": 0}, "mean_difference": -0.156, "mean_absolute_difference_as_percent_of_the_mean_size": 5.9, "mean_absolute_difference_in_changes_between_members_as_percent_of_their_mean_size": 3.7}}}]}